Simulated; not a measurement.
{"series": "Pairs of an interstitial O with a defect on a site of C in 4H-SiC, at the charge 0", "what_changes": "the partner", "about": "These values are gathered from the members' own records, and the series may have further members that aren't given here. A pair of members is compared in the methods that have both. The methods disagree on it if two put it in opposite orders, each by more than any stated margin, and it's otherwise too close to tell if one is within that margin. Signs are counted likewise. A percentage is null where the mean size is within the margin. Agreement between methods doesn't show that they're right.", "quantities": [{"quantity": "the relaxation volume, in Å³", "methods_and_checks": ["Plane-wave PAW DFT, from supercells' stresses, with each method on its own lattice. Against measurements, and as a share of their mean size, HSE06 missed the volumes of 12 dopants in Si, Ge, GaAs and diamond by 20% on average, the pressure shifts of 16 levels in Si, Ge, GaAs and InP by 19%, and the traceless dipoles of 6 defects in Si and diamond by 26%, with every clear sign right. Most of those levels' shifts are largely the band's own. No other host was checked, and so no oxide or nitride."], "members": [{"member": "Cl on a site of C", "note": "At the charge +3 the two parts aren't bonded to each other, but lie on opposite sides of one Si.", "HSE06": 18.7, "DD-r²SCAN": 18.8, "r²SCAN": 19.2}, {"member": "F on a site of C", "HSE06": 10.2, "DD-r²SCAN": 10.6, "r²SCAN": 10.6}, {"member": "O on a site of C", "HSE06": 9.8, "DD-r²SCAN": 9.8, "r²SCAN": 10.0}, {"member": "S on a site of C", "HSE06": 17.7, "DD-r²SCAN": 17.9, "r²SCAN": 18.3}, {"member": "Si on a site of C", "HSE06": 22.5, "DD-r²SCAN": 22.8, "r²SCAN": 23.1}], "agreement": {"margin": 0.7, "all methods": {"on_each_member's_sign": {"agree": 5, "disagree": 0}, "on_each_pair's_order": {"agree": 9, "disagree": 0, "too_close_to_tell": 1}}, "DD-r²SCAN against HSE06": {"on_each_member's_sign": {"agree": 5, "disagree": 0}, "on_each_pair's_order": {"agree": 9, "disagree": 0, "too_close_to_tell": 1}, "mean_difference": 0.2, "mean_absolute_difference_as_percent_of_the_mean_size": 1.3, "mean_absolute_difference_in_changes_between_members_as_percent_of_their_mean_size": 2.9}, "r²SCAN against HSE06": {"on_each_member's_sign": {"agree": 5, "disagree": 0}, "on_each_pair's_order": {"agree": 9, "disagree": 0, "too_close_to_tell": 1}, "mean_difference": 0.46, "mean_absolute_difference_as_percent_of_the_mean_size": 2.9, "mean_absolute_difference_in_changes_between_members_as_percent_of_their_mean_size": 2.9}}}]}